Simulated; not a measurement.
{"formula": "LaCuSeS", "space_group": "P2_1/c", "property": "elastic stiffness", "method": {"name": "r²SCAN, from the stresses under strains of about 1% with the atoms relaxed, at 0 K", "program": "dft", "known_error": "In our tests of r²SCAN on semiconductors and insulators without moments, the bulk modulus was typically 6% from the measured one (167 crystals), and the shear modulus 4%, mostly too high (57)."}, "notes": ["The constants are the independent ones, in Voigt's notation, with x along a and y in the plane of a and b.", "The first three moduli are a polycrystal's, as Hill's means of Reuss's and Voigt's bounds, and they give the sound speeds and the Debye temperature. The hydrostatic bulk modulus is a single crystal's, in the limit of zero pressure. The minimum conductivity is Cahill's estimate of what vibrations alone would carry in the same solid fully disordered, at high temperature, and isn't the crystal's.", "An elastically stable crystal can still have unstable vibrations.", "The remaining notes are on the crystal's structure and ground state.", "r²SCAN puts Cu's and Ag's filled d levels too high, so such a compound's gap is typically 0.6 to 1.1 eV too narrow, and can close."], "structure": {"cell": {"a": 6.519, "b": 7.499, "c": 7.166, "beta": 96.47}, "sites": [["La", "4e", 0.1724, 0.0437, 0.2898], ["Cu", "4e", 0.4302, 0.6626, 0.4551], ["Se", "4e", 0.396, 0.1101, 0.7237], ["S", "4e", 0.0935, 0.7267, 0.4999]], "relaxed_in": "r²SCAN", "starting_structure": "a guess, made by putting other elements into another crystal's structure, and relaxing or resizing it with learned potentials"}, "values": {"bulk_modulus_GPa": 68.0, "shear_modulus_GPa": 34.7, "young_modulus_GPa": 88.9, "poisson_ratio": 0.28, "elastically_stable": true, "elastic_constants_GPa": {"C11": 78.8, "C12": 49.4, "C13": 51.0, "C22": 146, "C23": 49.0, "C33": 106, "C44": 44.4, "C55": 33.3, "C66": 45.5, "C15": 2.0, "C25": -1.9, "C35": -4.7, "C46": -2.7}, "density_g_per_cm3": 5.98, "hydrostatic_bulk_modulus_GPa": 66.0, "bulk_modulus_bounds_GPa": [66.0, 69.9], "shear_modulus_bounds_GPa": [32.6, 36.7], "universal_anisotropy_index": 0.69, "bulk_over_shear_modulus": 1.96, "young_moduli_along_x_y_z_GPa": [48.3, 111, 69.5], "linear_compressibilities_along_x_y_z_per_TPa": [8.29, 2.62, 4.25], "longitudinal_sound_speed_km_per_s": 4.37, "transverse_sound_speed_km_per_s": 2.41, "mean_sound_speed_km_per_s": 2.68, "debye_temperature_K": 286, "minimum_lattice_thermal_conductivity_W_per_m_K": 0.66}, "ground_state": {"method": "r²SCAN", "program": "dft", "energy_above_hull_meV_per_atom": 0, "magnetic_order": "none"}, "run_times": {"this_property": ["r²SCAN relaxation in a fixed cell for the elastic constants, 9 runs (16 atoms, 60 k-points): from 19 s (3 steps) to 50 s (4 steps) on 16 vCPUs, summing to 4.4 min."]}}